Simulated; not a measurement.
{"formula": "Ag2MgZr2F14", "space_group": "C2/m", "property": "altermagnetism and spin splitting", "method": {"name": "r²SCAN", "program": "dft", "known_error": "Its classing of a given order agreed with a second analysis for all 137 antiferromagnets in our tests, so it is as sure as the calculated order and structure."}, "notes": ["In the calculated order, spins are opposed in half of the Ag–Ag pairs at 4.03 Å and in all at 4.05 Å. The real crystal's pattern can be another.", "The remaining notes are on the crystal's structure and ground state.", "r²SCAN can choose the wrong magnetic order, or give one to a crystal that really has none."], "caution": "The crystal's structure or ground state is in some doubt; see the notes after the results.", "values": {"is_altermagnet": false, "largest_spin_moment_within_a_sphere_μB": 0.47}, "structure": {"cell": {"a": 8.971, "b": 6.626, "c": 9.157, "beta": 91.02}, "sites": [["Ag", "4i", 0.1921, 0, 0.3872], ["Mg", "2a", 0, 0, 0], ["Zr", "4i", 0.3899, 0, 0.7965], ["F", "2b", 0, 0.5, 0], ["F", "2c", 0, 0, 0.5], ["F", "4i", 0.1892, 0, 0.8889], ["F", "4i", 0.4026, 0, 0.2863], ["F", "8j", 0.0848, 0.2019, 0.1396], ["F", "8j", 0.1855, 0.3198, 0.3779]], "relaxed_in": "r²SCAN", "starting_structure": "a guess, made by putting other elements into another crystal's structure, and relaxing or resizing it with learned potentials"}, "ground_state": {"method": "r²SCAN", "program": "dft", "energy_above_hull_meV_per_atom": 3, "magnetic_order": "antiferromagnetic"}, "notes_on_the_results": {"notes": ["It isn't an altermagnet, since a translation takes one spin's atoms to the other's, which makes the two spins' bands the same at every k-point. None of the orders that were searched is one.", "The remaining notes are on the crystal's structure and ground state.", "Without a U, the gap in r²SCAN of a compound with moments on an open d shell can be several times too narrow."]}}